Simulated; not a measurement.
{"property": "nucleation of a metal on a surface: a small cluster, flat against heaped", "metal": "Mn", "atoms": 6, "substrate": "bare Si(100), with buckled dimers (p(2×2))", "series": ["Mn clusters on bare Si(100), with buckled dimers (p(2×2)), by the number of atoms", "Clusters of 6 atoms on bare Si(100), with buckled dimers (p(2×2)), by the metal", "Clusters of 6 Mn atoms, by the substrate"], "slab": "The slab was cut from the bulk crystal, with 7 atomic layers and an H-capped back. The lowest 2 layers and their H are held. Its cell has 72 atoms. The p(2×2) buckling stands in for the real face's closely related c(4×2).", "method": "Plane-wave PAW DFT, with a dipole correction, a 2×2 k-mesh shifted off Γ and 0.03 eV of Gaussian smearing, from which the energies are extrapolated to none. r²SCAN+rVV10 (cutoff 510 eV) chose the structures. PBEsol (510 eV) and rev-vdW-DF2 (510 eV) relaxed those again wherever they give a value, with no wider search. All are on r²SCAN+rVV10's lattice. HSE06+D3(BJ) (510 eV) gives single points on r²SCAN+rVV10's structures. In the DFT code each final energy had a search for lower electronic states with collinear spins, which doesn't try every magnetic order. There is no spin–orbit, zero-point or thermal term, and no vibrations were calculated. The free atom is in each method's lowest state, which needn't be the real atom's.", "search": "The learned potentials PET-MAD-S v1.6.0 and PET-OMat-S v1.0.0 (with D3) and a third one relaxed 618 random, grown and altered starts, some of them as deep as the lone adatom, and any that split or came within 4.3 Å of its periodic image was dropped. r²SCAN+rVV10 at 450 eV on a 1×1 k-mesh shifted off Γ began to relax 37 of their low structures, and went on with 8, of which 2 had the full settings. A potential also chose some of the relaxations' steps, but every structure here ends on DFT's own forces (at most 0.06 eV/Å, or 0.08 in the other relaxed methods). HSE06+D3(BJ)'s values for the lone adatom are from another structure, which another search had chosen, and which is 0.84 eV lower in that method. The lone adatom was relaxed from a structure that another search had found.", "definitions": "A cluster is heaped if an atom sits on top of others, or stands over 1.2 Å above one and clearly further from the slab, so an upright one counts. Any other is called flat, and can be tilted, puckered or even three-dimensional. Either may be a saddle. One under which a bond of the slab has parted counts apart, as reacted. Reactions, alloying and defects weren't searched for. But for their difference, the energies are of the lower of flat and heaped, and a positive binding is a gain.", "known_errors": "This method missed our own marks against measurements. In r²SCAN+rVV10, dimers' binding on metals had a median error of 47% (0.09 eV; always guessing the measured median gives 34%), too strong in 6 of 14, with the right sign in 10 of 11 changes over 0.1 eV. Lone atoms' binding, nearly all on metals, had a median error of 26% (0.53 eV; always guessing the measured median gives 15%), too strong in 21 of 26, with the right sign in 48 of 62 changes over 0.1 eV. Whether the flat cluster of six is the lower gave the observed wetting in 50 of 59 pairs, and wrongly said 'wets' in 9 and 'does not wet' in 0, while guessing that metals alone are wetted gets 50. No nitride, silica or passivated face was among these. A search of twice the effort from another seed, on 25 random pairs of this sort, ended over 0.1 eV lower for 8 of 129 structures and as much higher for 1 (by at most 1.2 eV, or 11% of that one's binding against free atoms). It found 6 forms that the first hadn't, and missed 3. With a denser mesh (and a metal one layer thicker) or a wider sheet, the binding per atom of 12 clusters of four against free atoms moved by at most 0.09 eV (2%). Heaped less flat moved by at most 0.11 eV (10% of its mean size), but for one case whose new search missed the lowest heap, by 2.0 eV.", "doubts": ["Some of these results are doubtful; see the notes after them."], "note": "Its flat form's atoms differ in height by 1.9 Å, so that form isn't a level layer.", "energies_eV": {"heaped less flat, for the whole cluster (positive if flat is lower)": {"r²SCAN+rVV10": 0.92, "PBEsol": 1.0, "rev-vdW-DF2": 0.85, "HSE06+D3(BJ)": 0.78}, "binding per atom, against lone adatoms": {"r²SCAN+rVV10": -0.08, "PBEsol": -1.26, "rev-vdW-DF2": -0.74, "HSE06+D3(BJ)": 0.53}, "binding of the last atom, against a lone adatom": {"r²SCAN+rVV10": 0.05, "PBEsol": -0.39, "rev-vdW-DF2": -0.23}, "binding per atom, against free atoms": {"r²SCAN+rVV10": 3.27, "PBEsol": 3.84, "rev-vdW-DF2": 3.21, "HSE06+D3(BJ)": 2.83}, "binding against two clusters, of 4 and 2 atoms": {"r²SCAN+rVV10": 0.73, "PBEsol": 1.49, "rev-vdW-DF2": 0.93, "HSE06+D3(BJ)": 0.58}, "binding against two clusters, of 3 and 3 atoms": {"r²SCAN+rVV10": 0.76, "PBEsol": 1.61, "rev-vdW-DF2": 1.4}}, "agreement_on_the_sign": {"heaped less flat, for the whole cluster (positive if flat is lower)": "all 4 methods agree", "binding per atom, against lone adatoms": "the methods disagree"}, "structures_in_r²SCAN+rVV10": {"surface_cell_ang": [[10.87, 0.0], [0.0, 10.87]], "flat": {"shape": "three-dimensional", "raised_atoms": 0, "distances_between_neighbours_ang": [2.62, 2.74, 2.74, 2.76, 2.76, 2.82, 2.82], "each_atom's_nearest_in_the_slab_ang": ["Si 2.44, Si 2.44, Si 2.59", "Si 2.47, Si 2.48, Si 2.64, Si 2.70", "Si 2.61, Si 2.75, Si 2.82, Si 2.82, Si 2.87, Si 2.89", "Si 2.44, Si 2.44, Si 2.59", "Si 2.61, Si 2.75, Si 2.82, Si 2.82, Si 2.87, Si 2.89", "Si 2.47, Si 2.48, Si 2.64, Si 2.70"], "heights_over_the_clean_slab's_highest_atom_but_H_ang": [0.84, 1.12, -0.73, 0.84, -0.73, 1.12], "largest_move_of_a_slab_atom_but_H_ang": 0.74, "bader_charge_e": 3.31, "atoms'_Hirshfeld_moments_muB": [3.9, 4.4, -4.1, -3.9, 4.1, -4.4], "moment_of_the_cell_muB": 0.0, "highest_filled_and_lowest_empty_level_on_the_mesh_from_the_vacuum_eV": [-4.4, -3.75], "binding_within_the_cluster_lifted_off_and_frozen_eV": 5.1, "binding_of_that_frozen_cluster_to_the_slab_eV": 14.51, "distance_to_its_periodic_image_ang": 7.1, "atoms_from_its_middle_ang": ["Mn 0.95 -0.90 0.43", "Mn 2.89 -2.92 0.71", "Mn 1.25 1.35 -1.14", "Mn -0.95 0.90 0.43", "Mn -1.25 -1.35 -1.14", "Mn -2.89 2.92 0.71"], "nearest_slab_atoms_ang": ["Si 3.15 -0.56 -0.57", "Si -3.15 0.56 -0.57", "Si 0.58 -3.11 -0.55", "Si -0.58 3.11 -0.55", "Si -2.27 4.99 -0.49", "Si 2.27 -4.99 -0.49", "Si 4.96 -2.29 -0.50", "Si -4.96 2.29 -0.50", "Si -1.41 1.39 -2.08", "Si 1.41 -1.39 -2.08", "Si 2.73 2.73 -3.09", "Si -2.73 -2.73 -3.09", "Si 1.27 4.15 -1.78", "Si -1.27 -4.15 -1.78", "Si 0.00 0.00 -3.40", "Si 4.17 1.28 -1.77", "Si -4.17 -1.28 -1.77", "Si -3.95 3.97 -1.89", "Si 3.95 -3.97 -1.89"]}, "heaped": {"shape": "three-dimensional", "raised_atoms": 2, "distances_between_neighbours_ang": [2.56, 2.69, 2.71, 2.72, 2.75, 2.78, 2.86, 2.87, 3.04, 3.04], "each_atom's_nearest_in_the_slab_ang": ["Si 2.53, Si 2.62, Si 2.67", "Si 2.57, Si 2.60, Si 2.62, Si 2.64, Si 2.85", "Si 2.48", "Si 2.48", "Si 2.51, Si 2.63, Si 2.66", "Si 2.39, Si 2.53, Si 2.58"], "heights_over_the_clean_slab's_highest_atom_but_H_ang": [0.89, -1.16, 0.71, 1.18, 0.99, 0.89], "largest_move_of_a_slab_atom_but_H_ang": 0.69, "bader_charge_e": 2.58, "atoms'_Hirshfeld_moments_muB": [-4.1, 3.8, 4.5, -4.2, 4.5, 3.9], "moment_of_the_cell_muB": 10.0, "highest_filled_and_lowest_empty_level_on_the_mesh_from_the_vacuum_eV": [-4.43, -3.92], "binding_within_the_cluster_lifted_off_and_frozen_eV": 6.76, "binding_of_that_frozen_cluster_to_the_slab_eV": 11.94, "distance_to_its_periodic_image_ang": 6.3, "atoms_from_its_middle_ang": ["Mn -2.14 -0.47 0.31", "Mn -0.41 -0.12 -1.75", "Mn 2.50 1.90 0.13", "Mn 0.88 -0.42 0.60", "Mn -0.62 -2.76 0.40", "Mn -0.21 1.87 0.31"], "nearest_slab_atoms_ang": ["Si -2.32 1.78 -0.83", "Si 4.43 0.57 -0.71", "Si 1.69 -2.30 -0.81", "Si -1.00 -5.00 -0.66", "Si -0.26 2.46 -2.15", "Si -1.50 -1.74 -3.40", "Si 0.74 4.06 -0.69", "Si 1.25 1.00 -3.42", "Si -3.01 -0.23 -2.15", "Si -0.11 -3.26 -2.13", "Si -4.58 -1.13 -0.55", "Si -0.13 -0.37 -4.79", "Si 2.65 -0.40 -2.02"]}}, "states_in_HSE06+D3(BJ)": {"flat": {"moment_of_the_cell_muB": 0.0, "highest_filled_and_lowest_empty_level_on_the_mesh_from_the_vacuum_eV": [-4.39, -3.39]}, "heaped": {"moment_of_the_cell_muB": 10.0, "highest_filled_and_lowest_empty_level_on_the_mesh_from_the_vacuum_eV": [-4.45, -3.6]}, "clean slab": {"band_edges_from_the_vacuum_on_a_2x2_mesh_through_Gamma_eV": [-5.52, -4.79]}, "D3's_part_of_heaped_less_flat_which_can_jump_with_coordination_eV": 0.03}, "lone_adatom": {"binding_against_the_free_atom_eV": {"r²SCAN+rVV10": 3.35, "PBEsol": 5.1, "rev-vdW-DF2": 3.95, "HSE06+D3(BJ)": 2.3}, "in_r²SCAN+rVV10": {"each_atom's_nearest_in_the_slab_ang": ["Si 2.24, Si 2.40, Si 2.40, Si 2.53, Si 2.56, Si 2.56"], "heights_over_the_clean_slab's_highest_atom_but_H_ang": [-1.96], "largest_move_of_a_slab_atom_but_H_ang": 1.06, "atoms'_Hirshfeld_moments_muB": [1.7], "moment_of_the_cell_muB": 1.0, "highest_filled_and_lowest_empty_level_on_the_mesh_from_the_vacuum_eV": [-4.83, -4.48]}}, "free_atom's_unpaired_electrons": {"r²SCAN+rVV10": 5.0, "PBEsol": 5.0, "rev-vdW-DF2": 5.0, "HSE06+D3(BJ)": 5.0}, "clean_slab_in_r²SCAN+rVV10": {"band_edges_from_the_vacuum_on_a_2x2_mesh_through_Gamma_eV": [-5.36, -4.98]}, "other_runs": "Those of the lone adatom, the clean slab and the other references are in this pair's record of two atoms, and each smaller cluster's in its own.", "notes_on_the_results": {"doubts": ["The lone adatom lies 2.0 Å below the slab's highest atom but H, and so in the surface or a hollow of it.", "An atom of the flat cluster of 5 lies 0.6 Å below the slab's highest atom but H, and so in the surface or a hollow of it.", "Under the heaped cluster of 5, a slab atom over 4.5 Å away moved by 0.5 Å, so its energy may include a change of the surface itself.", "An atom of the heaped cluster of 5 lies 1.1 Å below the slab's highest atom but H, and so in the surface or a hollow of it.", "An atom of the flat cluster lies 0.7 Å below the slab's highest atom but H, and so in the surface or a hollow of it.", "An atom of the heaped cluster lies 1.2 Å below the slab's highest atom but H, and so in the surface or a hollow of it.", "In r²SCAN+rVV10 the lone adatom has sunk into the surface, while 4 of the 6 atoms of the cluster that the energies use lie over 1.5 Å higher. So its bindings against lone adatoms include the cost of bringing those up, and don't say how atoms bind when they meet on top of the surface.", "The lowest cluster of 2 lies at another depth than this size's, by over 1.5 Å. So a binding that counts from such a one includes a change of place, and can be large and of either sign.", "With 2 Mn a reacted structure lies lower in r²SCAN+rVV10, so the intact ones that the energies use are only metastable.", "The program questioned the state or energy of the lone adatom in HSE06+D3(BJ) (dispersion_reference_change), the flat cluster in PBEsol (unconfirmed_state), the flat cluster in HSE06+D3(BJ) (dispersion_reference_change), the heaped cluster in r²SCAN+rVV10 (unconfirmed_state), the heaped cluster in PBEsol (unconfirmed_state), the heaped cluster in HSE06+D3(BJ) (dispersion_reference_change, unconfirmed_state) and the clean slab in HSE06+D3(BJ) (dispersion_reference_change)."]}, "run_times": ["relaxations with a learned potential, and not DFT, 5 runs (78 atoms): 1 to 19 s each on one shared H100.", "search for a cluster's structures on the learned potential PET-MAD-S v1.6.0 (78 atoms): 540 s on 8 vCPUs (AMD EPYC).", "search for a cluster's structures on the learned potential PET-OMat-S v1.0.0 (78 atoms): 864 s on 8 vCPUs (AMD EPYC).", "r²SCAN+rVV10 points of a first look at a cluster, in the DFT code, 7 runs (78 atoms): 108 to 176 s each on 8 vCPUs (AMD EPYC, AMD EPYC 9755, Intel Xeon).", "r²SCAN+rVV10 points of a first look at a cluster (first steps chosen on PET-MAD-S v1.6.0, corrected to them), in the DFT code, 6 runs (78 atoms): 214 to 331 s each on 8 vCPUs (AMD EPYC, AMD EPYC 9755, Intel Xeon).", "r²SCAN+rVV10 points of a first look at a cluster (first steps chosen on PET-OMat-S v1.0.0, corrected to them), in the DFT code, 9 runs (78 atoms): 121 to 289 s each on 8 vCPUs (AMD EPYC, AMD EPYC 9755).", "r²SCAN+rVV10 points that relax a cluster, in the DFT code, 2 runs (78 atoms): 63 to 188 s each on 8 vCPUs (AMD EPYC, Intel Xeon).", "r²SCAN+rVV10 points that relax a cluster (first steps chosen on PET-OMat-S v1.0.0, corrected to them), in the DFT code, 5 runs (78 atoms): 115 to 657 s each on 8 vCPUs (AMD EPYC, Intel Xeon).", "r²SCAN+rVV10 points that relax a cluster (first steps chosen on PET-MAD-S v1.6.0, corrected to them), in the DFT code (78 atoms): 515 s on 8 vCPUs (AMD EPYC).", "r²SCAN+rVV10 points that relax a cluster, with the search for lower states, in the DFT code, 2 runs (78 atoms): 1,104 to 1,184 s each on 16 vCPUs (AMD EPYC).", "search for a cluster's structures at the lone adatom's depth, on the learned potential PET-MAD-S v1.6.0, 2 runs (78 atoms): 109 to 209 s each on 16 vCPUs (AMD EPYC, Intel Xeon).", "search for a cluster's structures at the lone adatom's depth, on the learned potential PET-OMat-S v1.0.0, 2 runs (78 atoms): 167 to 188 s each on 16 vCPUs (AMD EPYC, Intel Xeon).", "r²SCAN+rVV10 points of a first look at a cluster (first steps chosen on PET-MAD-S v1.6.0, corrected to them), in the DFT code, 8 runs (78 atoms): 23 to 36 s each on one H100.", "r²SCAN+rVV10 points of a first look at a cluster (first steps chosen on PET-OMat-S v1.0.0, corrected to them), in the DFT code, 7 runs (78 atoms): 19 to 29 s each on one H100.", "PBEsol points that relax a cluster, with the search for lower states, in the DFT code, 3 runs (78 atoms): 404 to 683 s each on 16 vCPUs (AMD EPYC, Intel Xeon).", "rev-vdW-DF2 points that relax a cluster, with the search for lower states, in the DFT code, 2 runs (78 atoms): 333 to 1,034 s each on 16 vCPUs (AMD EPYC).", "HSE06+D3(BJ) single point of a cluster on its slab, with the search for lower states, in the DFT code, 2 runs (78 atoms): 83 to 90 s each on one H100.", "r²SCAN+rVV10 single points of a cluster lifted off its slab, with the search for lower states, in the DFT code, 2 runs (6 atoms): 528 to 635 s each on 8 vCPUs (AMD EPYC, Intel Xeon)."]}